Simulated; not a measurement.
{"formula": "YP2O7", "space_group": "Pa-3", "property": "magnetic ground state among collinear orders", "method": {"name": "r²SCAN", "program": "dft", "known_error": "On oxides and halides that come out as metals without a U in our tests, it told rightly whether a magnet has a net moment or is an antiferromagnet in 25 of 44, and gave moments to 32 of 38 that have no magnetic order. Its competing phases and elements may have used any of our builds. Put on one zero, their energies agreed within 0.13 meV per atom in nine of ten, but about one magnetic run in fifty ended in another state."}, "notes": ["The moments are spins alone, and a site's is that within a sphere whose radius is about 0.4 of its atom's shortest bond.", "A label such as O2 counts that element's sites, in the structure's order.", "r²SCAN can give a metal moments that are too large, or that the real one lacks, and can choose the wrong order."], "caution": "Some of these results are doubtful; see the notes after them.", "structure": {"cell": {"a": 8.832}, "sites": [["Y", "4a", 0, 0, 0], ["P", "8c", 0.3971, 0.3971, 0.3971], ["O", "4b", 0.5, 0.5, 0.5], ["O", "24d", 0.0579, 0.7348, 0.4269]], "relaxed_in": "r²SCAN", "starting_structure": "a guess, made by putting other elements into another crystal's structure, and relaxing or resizing it with learned potentials"}, "values": {"magnetic_order": "ferromagnetic", "kind_of_order_is_decided_in_this_method": false, "net_moment_μB_per_formula_unit": 1.0, "magnetisation_T": 0.068, "site_moments_μB": {"O2": 0.13}, "spin_polarisation_at_fermi_level_percent": -100, "whole_band_gap_of_the_insulating_spin_eV": 6.79, "list_of_orders": [{"order": "parallel spins", "energy_meV_per_magnetic_atom": 0}, {"order": "no moments", "energy_meV_per_magnetic_atom": 22}]}, "ground_state": {"method": "r²SCAN", "program": "dft", "energy_above_hull_meV_per_atom": 157}, "notes_on_the_results": {"notes": ["By their coarse meshes of k-points, the list's energies can be several meV off.", "The polarisation is averaged over about 0.1 eV, and is negative since it favours the minority spin.", "The magnetic order is undecided, since a rougher run with opposed spins, which are slight within the atomic spheres, ended near or below parallel spins and wasn't followed up. The values are for the lowest of the other states.", "No state is clearly lower than this one, of those found from nine collinear starts. The list's distances and energies, per magnetic atom, are from rougher runs with fewer k-points, on the structure relaxed from parallel spins. With the two compared states relaxed and with the full k-points, the best other state lies 22 meV per magnetic atom higher. One rougher run, whose opposed spins are slight within the atomic spheres, ended 3.0 meV per magnetic atom above parallel spins, and isn't counted among the other states. So parallel spins may lead by less or not at all. The atoms that count as magnetic here are 6/7 of the O.", "The ground state's Fermi level lies about 0.1 eV below a gap of about 6.2 eV, with 4 holes between them for every 40 atoms. It is a half-metal, with its gap in the majority spin. The crystal's carriers and moments are those of holes in its anions' p bands. A functional without exact exchange spreads such holes too far, and so can a hybrid on the same symmetric structure. A real crystal would probably trap them, on single anions or in bonds between two, and not be a magnetic metal."]}}